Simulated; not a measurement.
{"formula": "SrCaB2O5", "space_group": "Pbca", "property": "elastic stiffness", "method": {"name": "r²SCAN, from the stresses under strains of about 1% with the atoms relaxed, at 0 K", "program": "dft", "known_error": "In our tests of r²SCAN on semiconductors and insulators without moments, the bulk modulus was typically 6% from the measured one (167 crystals), and the shear modulus 4%, mostly too high (57)."}, "notes": ["The constants are the independent ones, in Voigt's notation, with x along a and y in the plane of a and b.", "The first three moduli are a polycrystal's, as Hill's means of Reuss's and Voigt's bounds, and they give the sound speeds and the Debye temperature. The hydrostatic bulk modulus is a single crystal's, in the limit of zero pressure. The minimum conductivity is Cahill's estimate of what vibrations alone would carry in the same solid fully disordered, at high temperature, and isn't the crystal's.", "An elastically stable crystal can still have unstable vibrations.", "The remaining notes are on the crystal's structure and ground state.", "The gap in r²SCAN is typically 20 to 30% too narrow, by our tests."], "values": {"bulk_modulus_GPa": 79.3, "shear_modulus_GPa": 37.3, "young_modulus_GPa": 96.8, "poisson_ratio": 0.3, "elastically_stable": true, "elastic_constants_GPa": {"C11": 110, "C12": 66.8, "C13": 32.7, "C22": 183, "C23": 57.7, "C33": 138, "C44": 31.1, "C55": 25.6, "C66": 46.1}, "density_g_per_cm3": 3.37, "hydrostatic_bulk_modulus_GPa": 75.8, "bulk_modulus_bounds_GPa": [75.8, 82.9], "shear_modulus_bounds_GPa": [35.8, 38.9], "universal_anisotropy_index": 0.53, "bulk_over_shear_modulus": 2.13, "young_moduli_along_x_y_z_GPa": [84.7, 132, 118], "linear_compressibilities_along_x_y_z_per_TPa": [6.71, 1.42, 5.06], "longitudinal_sound_speed_km_per_s": 6.19, "transverse_sound_speed_km_per_s": 3.33, "mean_sound_speed_km_per_s": 3.72, "debye_temperature_K": 476, "minimum_lattice_thermal_conductivity_W_per_m_K": 1.3}, "structure": {"cell": {"a": 5.86, "b": 12.705, "c": 12.147}, "sites": [["Sr", "8c", 0.1131, 0.0845, 0.1205], ["Ca", "8c", 0.122, 0.2377, 0.868], ["B", "8c", 0.1188, 0.1756, 0.6108], ["B", "8c", 0.1236, 0.5128, 0.8793], ["O", "8c", 0.0032, 0.7298, 0.8124], ["O", "8c", 0.0879, 0.066, 0.6017], ["O", "8c", 0.1071, 0.0831, 0.3307], ["O", "8c", 0.1779, 0.0591, 0.911], ["O", "8c", 0.2271, 0.7249, 0.5447]], "relaxed_in": "r²SCAN", "starting_structure": "a guess, made by putting other elements into another crystal's structure, and relaxing or resizing it with learned potentials"}, "ground_state": {"method": "r²SCAN", "program": "dft", "energy_above_hull_meV_per_atom": 0, "magnetic_order": "none"}, "run_times": {"this_property": ["r²SCAN relaxation in a fixed cell for the elastic constants, 7 runs (72 atoms, 24 k-points): from 76 s (6 steps) to 2.8 min (7 steps) on 16 vCPUs (Intel Xeon), summing to 14 min."]}}